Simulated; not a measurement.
{"formula": "Ba3(SeO3)2Br2", "space_group": "C2/c", "property": "Bader charges", "method": {"name": "r²SCAN, with Bader's analysis of the density", "program": "our DFT code", "known_error": "In our tests on over 100 crystals, our DFT code's and VASP's mean charges of an element differed by 0.01 e in the median, and by about 0.3 e at most, in perchlorates, where our DFT code's match a calculation with all the electrons."}, "notes": ["A Bader charge is not an oxidation state: in a salt it's usually smaller, and in an alloy it also counts how the atoms share the space.", "Our own script averages the atoms' charges, and gives any maximum of the density on a bond between two like atoms of a non-metal or metalloid to those atoms.", "The remaining notes are on the crystal's structure and ground state.", "The gap in r²SCAN is typically 20 to 30% too narrow, by our tests."], "values": {"mean_charges_e": {"Ba": 1.64, "Se": 2.01, "Br": -0.79, "O": -1.23}, "mean_basin_volumes_Å3": {"Ba": 25.2, "Se": 17.5, "Br": 40.3, "O": 16.4}}, "structure": {"cell": {"a": 13.892, "b": 5.88, "c": 14.194, "beta": 92.6}, "sites": [["Ba", "4e", 0, 0.0296, 0.25], ["Ba", "8f", 0.2062, 0.4994, 0.8576], ["Se", "8f", 0.1026, 0.5003, 0.1233], ["Br", "8f", 0.1463, 0.0039, 0.9469], ["O", "8f", 0.0149, 0.4702, 0.3571], ["O", "8f", 0.1382, 0.2707, 0.6917], ["O", "8f", 0.1517, 0.2826, 0.1917]], "relaxed_in": "r²SCAN", "starting_structure": "a guess, made by putting other elements into another crystal's structure, and relaxing or resizing it with learned potentials"}, "ground_state": {"method": "r²SCAN", "program": "our DFT code", "energy_above_hull_meV_per_atom": 0, "magnetic_order": "none"}, "run_times": {"this_property": ["Our DFT code, r²SCAN single point with Bader charges (26 atoms, 80 k-points): 31 s on 16 vCPUs (Intel Xeon)."]}}